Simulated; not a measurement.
{"formula": "PtSc7Br12", "space_group": "R-3", "property": "band gap", "method": {"name": "HSE06, without phonons or spin–orbit coupling, but for the values that name the coupling", "program": "dft", "known_error": "We have no test on such magnets, and in our tests on 44 magnetic insulators of 3d metals HSE06 missed the measured gap by 0.7 eV on average."}, "notes": ["The least direct gap is taken within one spin.", "That is with the moments along c, and is only an estimate, since a magnet's band edges may be other states in the two methods.", "Coordinates of k are in the reciprocal axes of the conventional cell.", "The remaining notes are on the crystal's structure and ground state.", "r²SCAN+rVV10 can choose the wrong magnetic order, or give one to a crystal that really has none."], "caution": "The crystal's structure or ground state is in some doubt; see the notes after the results.", "values": {"band_gap_eV": 1.19, "gap_type": "indirect", "valence_top_at": "zone-boundary point k = (0, 1, 0.5)", "conduction_bottom_at": "zone-boundary point k = (0.5, 0.5, 0)", "least_direct_gap_eV": 1.29, "least_direct_gap_at": "zone-boundary point k = (0.5, 0.5, 0)", "band_gap_with_spin_orbit_eV": 1.19, "sizes_of_the_largest_moments_within_atomic_spheres_μB": {"Sc": 0.62}}, "structure": {"cell": {"a": 13.921, "c": 9.49}, "sites": [["Pt", "3a", 0, 0, 0], ["Sc", "3b", 0, 0, 0.5], ["Sc", "18f", 0.0468, 0.1669, 0.8459], ["Br", "18f", 0.0216, 0.5862, 0.6604], ["Br", "18f", 0.0515, 0.1809, 0.3377]], "relaxed_in": "r²SCAN+rVV10", "starting_structure": "a guess, made by putting other elements into another crystal's structure, and relaxing or resizing it with learned potentials"}, "ground_state": {"method": "r²SCAN+rVV10", "program": "dft", "energy_above_hull_meV_per_atom": 0, "band_gap_eV": 0.34, "band_gap_with_spin_orbit_eV": 0.34, "magnetic_order": "ferromagnetic", "kind_of_order_is_decided_in_this_method": false}, "notes_on_the_results": {"notes": ["Both edges belong to the majority spin.", "Spin–orbit coupling doesn't change the gap in r²SCAN+rVV10 on this structure, and so is taken not to change HSE06's.", "The coupling changes the ground state's gap by at most a third, and on average narrows its direct gaps by under a third of the least one, so the bands are taken not to be inverted by it.", "The remaining notes are on the crystal's structure and ground state.", "The magnetic order is undecided, since the lowest states are too close to rank with confidence. The spins lie 8.6 Å or more apart and hardly couple, so they would be paramagnetic at all but the lowest temperatures."]}, "run_times": {"this_property": ["HSE06 single point with band energies (20 atoms, 3×3×3 k-mesh, bands at 4 k-points, spin-polarised): 1.9 min on 16 vCPUs (Intel Xeon)."]}}